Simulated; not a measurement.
{"formula": "AgZr2S4", "space_group": "Fd-3m", "property": "plasma frequency and Fermi velocity", "method": {"name": "r²SCAN", "program": "The DFT code and BoltzTraP2 26.3.1", "known_error": "In our tests on 28 metals, its plasma frequencies missed the measured ones by 13% in the median and were mostly too high, most of all in the magnets Fe and FeSn, at 1.7 and 2.6 times the measured."}, "notes": ["BoltzTraP2 interpolated the bands from 35 irreducible k-points. The sums over the Fermi surface are at 300 K, without spin–orbit coupling. The plasma frequency is Drude's, unscreened. All electrons are taken to have one mean free path λ, which isn't calculated. Correlations that make electrons heavier are left out."], "structure": {"origin_choice": 2, "cell": {"a": 10.723}, "sites": [["Ag", "8a", 0.125, 0.125, 0.125], ["Zr", "16d", 0.5, 0.5, 0.5], ["S", "32e", 0.2587, 0.2587, 0.2587]], "relaxed_in": "r²SCAN", "starting_structure": "a guess, made by putting other elements into another crystal's structure, and relaxing or resizing it with learned potentials"}, "values": {"plasma_frequency_eV": 2.7, "rms_fermi_velocity_1e5_m_per_s": 3.36, "resistivity_times_mean_free_path_1e-16_ohm_m2": 24.7}, "ground_state": {"method": "r²SCAN", "program": "dft", "energy_above_hull_meV_per_atom": 49, "magnetic_order": "none"}, "notes_on_the_results": {"notes": ["On their own k-mesh, these sums have 0.54 states per eV and atom at the Fermi level."]}, "run_times": {"this_property": ["r²SCAN single point with band energies, 2 runs (14 atoms, 6×6×6 k-mesh): 12 s (bands at 16 k-points) and 16 s (bands at 35 k-points) on 4 vCPUs (AMD EPYC).", "r²SCAN single point with band energies (14 atoms, 6×6×6 k-mesh, bands at 320 k-points): 20 s on 16 vCPUs (AMD EPYC).", "BoltzTraP2, band interpolation and Boltzmann transport, 2 runs (14 atoms, 4 bands): 3 s (16 irreducible k-points) and 3 s (35 irreducible k-points) on 4 vCPUs (AMD EPYC).", "Together these used 7.6 vCPU-minutes."]}}